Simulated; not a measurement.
{"formula": "Ra5IrBr5", "space_group": "C2/m", "property": "magnetic ground state among collinear orders", "method": {"name": "r²SCAN+rVV10", "program": "dft", "known_error": "On oxides and halides that come out as metals without a U in our tests, it told rightly whether a magnet has a net moment or is an antiferromagnet in 25 of 44, and gave moments to 32 of 38 that have no magnetic order."}, "notes": ["The moments are spins alone, and a site's is that within a sphere whose radius is about 0.4 of its atom's shortest bond.", "A label such as Ra2 counts that element's sites, in the structure's order.", "Nearly all the compounds of Ra from which the hull is built are copies of like elements' compounds, so a missing competing phase is likelier than usual.", "Without a U, r²SCAN+rVV10 can turn an insulating oxide or halide with moments into a metal.", "r²SCAN+rVV10 can give a metal moments that are too large, or that the real one lacks, and can choose the wrong order."], "caution": "Some of these results are doubtful; see the notes after them.", "structure": {"cell": {"a": 15.815, "b": 6.689, "c": 9.583, "beta": 107.28}, "sites": [["Ra", "2a", 0, 0, 0], ["Ra", "4i", 0.3504, 0, 0.6909], ["Ra", "4i", 0.3643, 0, 0.156], ["Ir", "2b", 0, 0.5, 0], ["Br", "2d", 0, 0.5, 0.5], ["Br", "4i", 0.1826, 0, 0.8521], ["Br", "4i", 0.1973, 0, 0.3305]], "relaxed_in": "r²SCAN+rVV10", "starting_structure": "a guess, made by putting other elements into a known structure and scaling its cell"}, "values": {"magnetic_order": "antiferromagnetic", "kind_of_order_is_decided_in_this_method": true, "net_moment_μB_per_formula_unit": 0.0, "site_moments_μB": {"Ra2": [0.05, -0.05], "Ra3": [0.03, -0.03], "Ir": [0.17, -0.17]}, "list_of_orders": [{"order": "the ground state's order (spins opposed in all of the Ir–Ir pairs at 6.65 Å, half at 8.62 Å and none at 9.59 Å)", "energy_meV_per_magnetic_atom": -81}, {"order": "weak moments", "energy_meV_per_magnetic_atom": -48}, {"order": "spins opposed in all of the Ir–Ir pairs at 6.65 Å, half at 8.62 Å and all at 9.59 Å", "energy_meV_per_magnetic_atom": -40}, {"order": "parallel spins (0.1 μB on Ir)", "energy_meV_per_magnetic_atom": 0}]}, "ground_state": {"method": "r²SCAN+rVV10", "program": "dft", "energy_above_hull_meV_per_atom": 100}, "notes_on_the_results": {"notes": ["By their coarse meshes of k-points, the list's energies can be several meV off.", "Spins are opposed in all of the Ir–Ir pairs at 6.69 Å and in half at 8.59 Å. The spins form alternating (110) layers, 6.1 Å apart.", "This is the lowest state found from seven collinear starts. The list's distances and energies, per Ir, are from rougher runs with fewer k-points, on the structure relaxed from parallel spins. With the two compared states relaxed and with the full k-points, this state lies 44 meV per Ir below parallel spins.", "In its magnetic order, a distortion strains the crystal by up to 0.6% and shifts atoms by up to 0.04 Å, which is averaged out in the structure that is given.", "Its bands and formation energy have no values with spin–orbit coupling, since the further runs for that didn't find the crystal's magnetic state again.", "The sizes of their spin moments in μB with the coupling, and in brackets without it, are: Ir 0.16 (0.17).", "The ground state leaves out spin–orbit coupling, which would change its few states at the Fermi level."]}}